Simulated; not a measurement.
{"series": "Thermal ALD on HfN(100) from HfF4", "what_changes": "the co-reactant", "about": "These values are gathered from the members' own records, and the series may have further members that aren't given here. A pair of members is compared in the methods that have both. The methods disagree on it if two put it in opposite orders, each by more than any stated margin, and it's otherwise too close to tell if one is within that margin. Signs are counted likewise. A percentage is null where the mean size is within the margin. Agreement between methods doesn't show that they're right.", "quantities": [{"quantity": "the width of the film's window of self-limited growth up to 400 °C, in K (25 for each temperature in it)", "methods_and_checks": ["Our own mean-field simulations of thermal ALD on one face of the film, every 25 °C from 50 to 650 °C, with rate constants from plane-wave DFT: rev-vdW-DF2's structures and vibrations, and each functional's single points. Doses are 10 Pa of the precursor for 2 s and 100 Pa of each co-reactant for 10 s. optB88-vdW is close kin to rev-vdW-DF2, and RPBE has no dispersion, which can give a molecule a false barrier to landing. The model has only the film's own surface and buries free carbon only where a quantity says so, so it can miss the decomposition that ends a real window. It assumes that by-products never return, so that an uphill cycle can run, that a dose of Si or B limits itself, and that just one layer of a compound film can react in a cycle, and mixes freely. It also assumes that H and a co-reactant's own species don't crowd the precursor's, though in DFT's layers they do. Many windows rest on that, so a note gives rev-vdW-DF2's value with shared crowding where it differs. Each cycle has its own list of steps, whose choice can change a carbon-bearing precursor's growth hundreds of times, and decide whether there is any. A full layer can jam, since a step's products need their whole size in it, which can give a false lack of growth. Growth can be very sensitive to those sizes: making one residue 7% smaller cut one cycle's a hundredfold, and giving fragments that differ only in H their own sizes, in place of one, moved some onsets by over 200 K, in several functionals alike. Growth counts as the film's where it's near its composition, the precursor doesn't go on depositing with its residues, and no one foreign solid stays favoured, with over one atom a nm² of its foreign elements on the face, through all the doses (in unlimited growth, the precursor's) of the last cycle, or of most of the last ones where they swing. One usually is after some dose, so a real film may be impure. Growth doesn't count as self-limited where a longer dose of the precursor, or of a co-reactant with Al or Zn, was found to raise the deposit steeply, to several layers. All four functionals put every checked deposition from a halide, a carbonyl or RuO4 too far uphill, by about half of its enthalpy's mean size, so a lack of growth, or etching, may be false even where they agree. This model missed our pass mark against published processes (70% of each outcome right, and temperatures within 50 K, better than guessing their median and 75% in order). So did an earlier version, whose cases guided its changes. It ran at its own doses, on flat faces, and is fitted to no case, but wasn't built blind to any. Growth counted, self-limited or not, at any temperature that the paper tried, unless one foreign solid stayed favoured. The figures are rev-vdW-DF2's. Its new cases are too few for a pass. Of 6 processes that grew the metal, it grew it in 3, but all of those are just old cases with one more dose. In 6 that grew an oxide or a nitride, it grew no metal, but nothing else either. For 7 precursors, its temperatures of decomposition were a mean 219 K from the published ones (42% of the absolute temperature; +162 K with its sign), or 120 K (23%; +40 K) if their carbon can become graphite, against 85 K for guessing their median. Many of the published ones are only upper bounds, and one is disputed. On the old cases, which are no test of the changes, it grew the metal in 19 of the 24 that did (RPBE in 4, and rev-vdW-DF2 in 2 if every adsorbate crowds every other), and wrongly in 3 of the 11 that didn't. It was off by 78 K (16%; +58 K) in 18 lowest reported temperatures of growth, against 47 K for guessing, and by 267 K (50%; +255 K) in 8 of decomposition, or 126 K (24%; +37 K) with graphite, against 86 K. Temperatures outside 50 to 650 °C count as those ends, and without graphite 9 of the 15 precursors didn't decompose below 650 °C. Most of the processes that grew the metal burn the ligands of Ru, Rh or Ir, and none confirms the model's growth from a chloride, or of a silicide or an aluminide. The model also missed our pass mark on published processes for Co, Cu, Ni, Pt, W and four nitrides, with no silicide or aluminide among them. They were listed beforehand, but the model was then changed after runs on closely related cycles, and a few weren't calculated. In rev-vdW-DF2 it grew the metal in 13 of 15 that did (7 if every adsorbate crowds every other, and 4 in RPBE), though two of those were only a Cu precursor's own decomposition. The count stayed at 13 until more of nitrogen's steps were added, which made it 14, but that came after these results had been seen, so the gain is no test. It grew the metal in just 2 of 12 more that had been set aside as poorer tests. It grew a conducting nitride in 2 of 10 that did, and only from 450 °C. Of 28 that gave an oxide, another nitride or nothing, it wrongly grew the conductor in 11 (4 with that crowding), and nothing in 14. With O₂ or O₃ as the only co-reactant, all 12 processes of Co, Cu, Ni and W really gave oxides, but it gave the metal in 7. It was off by a mean 122 K (23% of the absolute temperature; +89 K with its sign) in 11 lowest reported temperatures of growth, most of all on the nitrides, against 79 K for guessing their median. In 11 temperatures of decomposition, many only bounds and none on Cu or Ni, it was off by 264 K (51%; +264 K), or 135 K (26%; +84 K) with graphite, against 66 K. Those figures count as 650 °C the 2 that didn't grow below that, and the 7 that didn't decompose (1 with graphite)."], "members": [{"member": "(CH3)2NNH2", "note": "On a nitride the model has only some of the states through which a real cycle may run, and the metal has to lose its halogens and organic ligands before it joins the film. That can decide the outcome, so a lack of growth may be false. In rev-vdW-DF2 a deposit of another composition grows at 625 to 650 °C, which doesn't count as the film. At 625 °C the solids gain 1.3 N for each Hf. In rev-vdW-DF2 HfF4's dose is over 10,000 times its vapour pressure at 50 to 225 °C, so it would probably just condense there. The model doesn't let it, so any growth there may be false.", "rev-vdW-DF2": 0.0, "r²SCAN+rVV10": 0.0, "optB88-vdW": 0.0, "RPBE": 0.0}, {"member": "(CH3)3CNH2", "note": "On a nitride the model has only some of the states through which a real cycle may run, and the metal has to lose its halogens and organic ligands before it joins the film. That can decide the outcome, so a lack of growth may be false. In rev-vdW-DF2 HfF4's dose is over 10,000 times its vapour pressure at 50 to 225 °C, so it would probably just condense there. The model doesn't let it, so any growth there may be false.", "rev-vdW-DF2": 0.0, "r²SCAN+rVV10": 0.0, "optB88-vdW": 0.0, "RPBE": 0.0}, {"member": "H2 and then NH3", "note": "On a nitride the model has only some of the states through which a real cycle may run, and the metal has to lose its halogens and organic ligands before it joins the film. That can decide the outcome, so a lack of growth may be false. In rev-vdW-DF2 a deposit of another composition grows at 625 to 650 °C, which doesn't count as the film. At 625 °C the solids gain 1.3 N for each Hf. In rev-vdW-DF2 HfF4's dose is over 10,000 times its vapour pressure at 50 to 225 °C, so it would probably just condense there. The model doesn't let it, so any growth there may be false.", "rev-vdW-DF2": 0.0, "r²SCAN+rVV10": 0.0, "optB88-vdW": 0.0, "RPBE": 0.0}, {"member": "N2H4", "note": "On a nitride the model has only some of the states through which a real cycle may run, and the metal has to lose its halogens and organic ligands before it joins the film. That can decide the outcome, so a lack of growth may be false. In rev-vdW-DF2 a deposit of another composition grows at 625 to 650 °C, which doesn't count as the film. At 625 °C the solids gain 1.3 N for each Hf. In rev-vdW-DF2 HfF4's dose is over 10,000 times its vapour pressure at 50 to 225 °C, so it would probably just condense there. The model doesn't let it, so any growth there may be false. Near or below the simulated amounts of NH2*, DFT's layers rebuild the face or react, so their saturation is unsure, and a real face may go on reacting.", "rev-vdW-DF2": 0.0, "r²SCAN+rVV10": 0.0, "optB88-vdW": 0.0, "RPBE": 0.0}, {"member": "NH3", "note": "On a nitride the model has only some of the states through which a real cycle may run, and the metal has to lose its halogens and organic ligands before it joins the film. That can decide the outcome, so a lack of growth may be false. In rev-vdW-DF2 a deposit of another composition grows at 625 to 650 °C, which doesn't count as the film. At 625 °C the solids gain 1.3 N for each Hf. In rev-vdW-DF2 HfF4's dose is over 10,000 times its vapour pressure at 50 to 225 °C, so it would probably just condense there. The model doesn't let it, so any growth there may be false. Near or below the simulated amounts of NH2*, DFT's layers rebuild the face or react, so their saturation is unsure, and a real face may go on reacting.", "rev-vdW-DF2": 0.0, "r²SCAN+rVV10": 0.0, "optB88-vdW": 0.0, "RPBE": 0.0}, {"member": "NH3 and then H2", "note": "On a nitride the model has only some of the states through which a real cycle may run, and the metal has to lose its halogens and organic ligands before it joins the film. That can decide the outcome, so a lack of growth may be false. In rev-vdW-DF2 HfF4's dose is over 10,000 times its vapour pressure at 50 to 225 °C, so it would probably just condense there. The model doesn't let it, so any growth there may be false.", "rev-vdW-DF2": 0.0, "r²SCAN+rVV10": 0.0, "optB88-vdW": 0.0, "RPBE": 0.0}], "agreement": {"margin": 25.0, "all methods but RPBE": {"on_each_member's_sign": {"agree": 0, "disagree": 0, "too_close_to_tell": 6}, "on_each_pair's_order": {"agree": 0, "disagree": 0, "too_close_to_tell": 15}}, "all methods": {"on_each_member's_sign": {"agree": 0, "disagree": 0, "too_close_to_tell": 6}, "on_each_pair's_order": {"agree": 0, "disagree": 0, "too_close_to_tell": 15}}, "r²SCAN+rVV10 against rev-vdW-DF2": {"on_each_member's_sign": {"agree": 0, "disagree": 0, "too_close_to_tell": 6}, "on_each_pair's_order": {"agree": 0, "disagree": 0, "too_close_to_tell": 15}, "mean_difference": 0.0, "mean_absolute_difference_as_percent_of_the_mean_size": null, "mean_absolute_difference_in_changes_between_members_as_percent_of_their_mean_size": null}, "optB88-vdW against rev-vdW-DF2": {"on_each_member's_sign": {"agree": 0, "disagree": 0, "too_close_to_tell": 6}, "on_each_pair's_order": {"agree": 0, "disagree": 0, "too_close_to_tell": 15}, "mean_difference": 0.0, "mean_absolute_difference_as_percent_of_the_mean_size": null, "mean_absolute_difference_in_changes_between_members_as_percent_of_their_mean_size": null}, "RPBE against rev-vdW-DF2": {"on_each_member's_sign": {"agree": 0, "disagree": 0, "too_close_to_tell": 6}, "on_each_pair's_order": {"agree": 0, "disagree": 0, "too_close_to_tell": 15}, "mean_difference": 0.0, "mean_absolute_difference_as_percent_of_the_mean_size": null, "mean_absolute_difference_in_changes_between_members_as_percent_of_their_mean_size": null}}}]}